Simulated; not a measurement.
{"formula": "La4Pd12Zn", "space_group": "Im-3m", "property": "plasma frequency and Fermi velocity", "method": {"name": "r²SCAN", "program": "The DFT code and BoltzTraP2 26.3.1", "known_error": "In our tests on 28 metals, its plasma frequencies missed the measured ones by 13% in the median and were mostly too high, most of all in the magnets Fe and FeSn, at 1.7 and 2.6 times the measured."}, "notes": ["BoltzTraP2 interpolated the bands from 3107 irreducible k-points. The sums over the Fermi surface are at 300 K, without spin–orbit coupling. The plasma frequency is Drude's, unscreened. All electrons are taken to have one mean free path λ, which isn't calculated. Correlations that make electrons heavier are left out."], "values": {"plasma_frequency_eV": 3.03, "rms_fermi_velocity_1e5_m_per_s": 6.61, "resistivity_times_mean_free_path_1e-16_ohm_m2": 38.4}, "structure": {"cell": {"a": 8.586}, "sites": [["La", "8c", 0.25, 0.25, 0.25], ["Pd", "12d", 0.25, 0, 0.5], ["Pd", "12e", 0.289, 0, 0], ["Zn", "2a", 0, 0, 0]], "relaxed_in": "r²SCAN", "starting_structure": "a guess, made by putting other elements into another crystal's structure, and relaxing or resizing it with learned potentials"}, "ground_state": {"method": "r²SCAN", "program": "dft", "energy_above_hull_meV_per_atom": 0, "magnetic_order": "none"}, "notes_on_the_results": {"notes": ["On their own k-mesh, these sums have 0.15 states per eV and atom at the Fermi level."]}, "run_times": {"this_property": ["r²SCAN single point with band energies (17 atoms, 6×6×6 k-mesh, bands at 20 k-points): 28 s on 4 vCPUs (Intel Xeon).", "r²SCAN single point with band energies, 17 runs (17 atoms, 6×6×6 k-mesh): from 11 s (bands at 35 k-points) to 71 s (bands at 621 k-points) on 16 vCPUs, summing to 12 min.", "BoltzTraP2, band interpolation and Boltzmann transport, 7 runs (17 atoms, 4 bands): from 5 s (20 irreducible k-points) to 2.9 min (3,107 irreducible k-points) on 4 vCPUs (AMD EPYC), summing to 3.9 min.", "Together these used 3.4 vCPU-hours."]}}